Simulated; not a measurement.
{"formula": "Eu2AlH7", "space_group": "C2/c", "property": "orbital make-up of the electronic states", "method": {"name": "r²SCAN, with Löwdin's projections of the states", "program": "our DFT code", "known_error": "In our tests on 61 crystals, our DFT code and VASP agreed within 0.05 eV on a centre and 1 point on a share nine times in ten, but another choice of orbitals often changes a share by 10 to 60% of itself, and typically moves a centre by 0.1 eV, or by 0.3 for an early metal's d and 0.7 for a metal's p."}, "notes": ["Our DFT code projects the states on free atoms' orbitals, made orthogonal by Löwdin's method, and our own script averages over energy, so counts and shares are approximate.", "A shell's centre is the mean energy of the middle 80% of its filled states, over all its element's atoms, and its marks are the means around their 10% and 90% points. Its count includes its share of the bonds, so a formally empty shell has one too.", "Energies are from the valence-band top, and states are counted down to −12 eV, or −17 for Eu 5d and Al 3p. A shell may have gaps between its marks, so its centre is a mean and needn't be a level. Weight in a distant band can pull a mark far out, and the centre too.", "The shares of the highest filled and the lowest empty state are means over any states that are degenerate with them. Those within 0.3 eV can differ, since a flatter band nearby can outweigh that state.", "The rest of the states lies in shells that aren't named, such as most elements' outer s, or in no orbital, as between the atoms. Most metals' empty p shells aren't projected on, so their neighbours' counts and shares take in part of that weight.", "The d shell of Eu is wide enough to take in part of the neighbours' states, so its weight in the filled states can be too high.", "These states are calculated without spin–orbit coupling, which would split Eu 4f.", "The remaining notes are on the crystal's structure and ground state.", "r²SCAN can make the volume of a compound of divalent Eu 5% too small.", "r²SCAN puts europium's filled 4f states too high, so the real gap may be much wider than r²SCAN's.", "r²SCAN can choose the wrong magnetic order, or give one to a crystal that really has none."], "structure": {"cell": {"a": 13.266, "b": 9.534, "c": 7.785, "beta": 115.54}, "sites": [["Eu", "8f", 0.0937, 0.1733, 0.0193], ["Eu", "8f", 0.1366, 0.4292, 0.4779], ["Al", "8f", 0.1724, 0.1475, 0.6894], ["H", "8f", 0.0596, 0.4001, 0.1285], ["H", "8f", 0.072, 0.0395, 0.702], ["H", "8f", 0.0849, 0.1776, 0.4516], ["H", "8f", 0.0939, 0.2914, 0.7252], ["H", "8f", 0.2323, 0.2391, 0.3333], ["H", "8f", 0.2402, 0.0014, 0.6636], ["H", "8f", 0.2461, 0.3572, 0.0703]], "relaxed_in": "r²SCAN", "starting_structure": "a guess, made by putting other elements into another crystal's structure, and relaxing or resizing it with learned potentials"}, "values": {"filled_shells": {"Eu 5d": {"electrons_per_atom": 1.4, "centre_eV": -4.8, "lower_mark_eV": -7.6, "upper_mark_eV": -2.4}, "Eu 4f": {"electrons_per_atom": 6.9, "centre_eV": -0.29, "lower_mark_eV": -0.4, "upper_mark_eV": -0.2}, "Al 3p": {"electrons_per_atom": 1.8, "centre_eV": -5.79, "lower_mark_eV": -6.7, "upper_mark_eV": -4.6}, "H 1s": {"electrons_per_atom": 1.1, "centre_eV": -4.95, "lower_mark_eV": -8.1, "upper_mark_eV": -3.2}}, "shares_within_0.3_eV_of_the_valence_band_top_percent": {"Eu 4f": 98, "Eu 5d": 1, "H 1s": 1}, "shares_within_0.3_eV_of_the_conduction_band_bottom_percent": {"Eu 5d": 73, "Eu 4f": 12, "Al 3p": 5, "H 1s": 4, "the rest": 7}, "shares_of_the_highest_filled_state_percent": {"Eu 4f": 89, "H 1s": 8, "Eu 5d": 2, "the rest": 1}, "shares_of_the_lowest_empty_state_percent": {"Eu 5d": 88, "Eu 4f": 6, "Al 3p": 3, "H 1s": 1, "the rest": 2}, "other_spins_edge_below_the_valence_band_top_eV": 2.72, "other_spins_edge_above_the_conduction_band_bottom_eV": 0.51, "top_and_bottom_have_opposite_spins": false}, "ground_state": {"method": "r²SCAN", "program": "our DFT code", "energy_above_hull_meV_per_atom": 0, "magnetic_order": "ferromagnetic"}, "run_times": {"this_property": ["Our DFT code, r²SCAN single point with density of states (40 atoms, 4×4×4 k-mesh, 8×8×8 k-mesh for the density of states, spin-polarised): 5.6 min on 16 vCPUs (Intel Xeon)."]}}